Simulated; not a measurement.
{"material": "Pn-3m Ag₂O(110) on R3m BaTiO₃(11-20)", "family": "junctions of semiconductors and insulators", "design": {"substrate": "BaTiO3 R3m", "film": "Ag2O", "fit": 1}, "method": "One abrupt interface between two stoichiometric slabs in vacuum, at 0 K, with the film strained to the substrate. Indices are on the axes of each space group's standard setting. Each crystal was relaxed beforehand in r²SCAN+rVV10 in VASP. The learned potential PET-MAD ranked its faces and endings, and with D3 chose the arrangement, and but for magnetic metals and some other magnets set the film's thinning and inner displacements and each slab's far face, which DFT holds as they are. r²SCAN+rVV10 in our DFT code (PAW, 480 eV, dipole correction) relaxed up to 6 Å on each side of the interface, and the same atoms of each slab alone, for up to three pairs of endings. The values are those of the pair with the highest work of separation less the cost of its two cuts, which is the potential's less what the bare slabs gain in DFT. Band edges are those of the unstrained bulk crystals in HSE06, plus any spin–orbit shift from r²SCAN in VASP, lined up by the atoms' potentials in each slab's middle, and followed to the interface along any field there.", "check_against_measurements": {"summary": "The valence offsets were compared with published measurements on 103 pairs, whatever face was measured, and the conduction offsets on 40, many of them derived from measured gaps. They were 0.91 and 0.93 eV off (root mean square). Half of the valence offsets were within 0.38 eV, but 19 missed by over 1 eV, and the worst by 3.9 eV. Sorted afterwards, those with a face that is said to be made neutral by a partly filled plane, or with a warning of a field, did no better than predicting no change, and those with a gap of over 6 eV were about 1.2 eV off. The work and the dipole are unchecked. About a fifth of the library was added after this comparison: most of its magnets, ordered alloys and semimetals, every crystal of over 24 atoms, and those with Pr, Nd or a noble gas.", "properties": {"valence offset": {"bar": "missed, with a mean error in a change of 0.92 eV, against a bar of 0.35 and 1.76 for predicting no change", "least_change_taken_as_resolved": "0.95 eV"}, "conduction offset": {"bar": "missed, with a mean error in a change of 0.70 eV, against a bar of 0.35 and 1.42 for predicting no change", "least_change_taken_as_resolved": "0.95 eV"}}}, "warnings": ["Nothing tests how far the two crystals would react in time, or whether this interface could be grown. Other faces, endings or oxygen contents can give very different values."], "caution": "Some of these results are doubtful; see the notes after them.", "substrate": {"formula": "BaTiO3", "space_group": "R3m", "lattice_lengths_A": [5.654, 5.654, 6.944], "face": "(11-20)", "cells_in_the_ending": 1, "outer_planes_before_relaxing": "O, BaTiO at 1.4 Å, O₂ at 2.8 Å (the cut goes through a plane of O₂, and leaves it partly filled, with O)", "on_the_relaxed_bare_face": "each element's outermost atom lies at a depth of 0.0 Å for O, 1.0 Å for Ba and 1.2 Å for Ti", "hse06_gap_eV": 3.67, "r2scan_rvv10_gap_without_spin_orbit_coupling_eV": 2.6, "spin_orbit_coupling_included": true, "bare_ionisation_energy_eV": 7.01, "bare_electron_affinity_eV": 3.34}, "film": {"formula": "Ag2O", "space_group": "Pn-3m", "lattice_lengths_A": [4.729, 4.729, 4.729], "face": "(110)", "cells_in_the_ending": 1, "outer_planes_before_relaxing": "Ag, Ag₂O₂ at 1.7 Å (the cut goes through a plane of Ag₂, and leaves it partly filled, with Ag)", "on_the_relaxed_bare_face": "each element's outermost atom lies at a depth of 0.0 Å for Ag and 0.3 Å for O", "note": "The lattice lengths are the unstrained crystal's, and the bare levels the strained film's.", "hse06_gap_eV": 1.03, "r2scan_rvv10_gap_without_spin_orbit_coupling_eV": 0.24, "spin_orbit_coupling_included": true, "bare_ionisation_energy_eV": 5.47, "bare_electron_affinity_eV": 4.44}, "fit": "2 cells of Ag₂O(110) on 3 of BaTiO₃(11-20), with [1-10] along [0001], in 68.0 Å² and 189 atoms; the film is strained by +3.8% and +3.5% in the plane and −7.4% along its normal", "values": {"valence_offset_eV": 1.59, "conduction_offset_eV": -1.05, "work_of_separation_J_per_m2": 1.03, "shortest_distance_across_A": 2.19, "interface_dipole_eV": 0.05, "alignment": "straddling (type I), with the lower conduction edge in Ag₂O and the higher valence edge in Ag₂O"}, "standard_errors": {}, "definitions": {"valence_offset_eV": "The film's valence edge less the substrate's.", "conduction_offset_eV": "The film's conduction edge less the substrate's.", "work_of_separation_J_per_m2": "The energy to part the interface into two relaxed slabs, with the film still strained.", "shortest_distance_across_A": "The shortest distance between an atom of the substrate and one of the film.", "interface_dipole_eV": "How far joining raises the film's levels against the substrate's, from where a common vacuum level puts them."}, "search": ["the learned potential PET-MAD, with D3's dispersion, relaxed 32 placings, and has a work of separation of 1.02 J/m² for this one", "BaTiO₃ ends, before relaxing and in one cell of its face, in O, BaTiO at 1.4 Å, O₂ at 2.8 Å (the cut goes through a plane of O₂, and leaves it partly filled, with O)", "Ag₂O ends, before relaxing and in one cell of its face, in Ag, Ag₂O₂ at 1.7 Å (the cut goes through a plane of Ag₂, and leaves it partly filled, with Ag)"], "other_endings": [], "bonding": "shortest distance across 2.19 Å (Ag–O, the film's atom first); contacts within 1.17 times their covalent radii and 0.7 Å of both atoms' shortest: Ag–O 5.9 per nm² at 2.19–2.45 Å, O–Ba 5.9 per nm² at 2.68–2.83 Å", "structure": {"cell_A": [[4.017, 5.664, 0.0], [-7.988, 5.664, 0.0], [0.0, 0.0, 53.76]], "symbols": "O Ba Ti O O O Ba Ti O O O Ba Ti O O O Ba Ti O O O Ba Ti O O O Ba Ti O O O Ba Ti O O O Ba Ti O O O Ba Ti O O O Ba Ti O O O Ba Ti O O O Ba Ti O O O Ba Ti O O O Ba Ti O O O Ba Ti O O O Ba Ti O O O Ba Ti O O O Ba Ti O O O Ba Ti O O O Ba Ti O O O Ba Ti O O Ag Ag Ag O O Ag Ag Ag Ag O O Ag Ag Ag Ag O O Ag Ag Ag Ag O O Ag Ag Ag Ag O O Ag Ag Ag Ag O O Ag Ag Ag Ag O O Ag Ag Ag Ag O O Ag Ag Ag Ag O O Ag Ag Ag Ag O O Ag Ag Ag Ag O O Ag Ag Ag Ag O O Ag Ag Ag Ag O O Ag Ag Ag Ag O O Ag", "substrate_atoms": 105, "positions_from_the_learned_potential_A": [[-2.01, 9.9, 6.63], [-4.01, 5.64, 7.66], [-1.98, 8.7, 7.88], [-0.03, 8.33, 7.8], [-2.02, 9.82, 9.29], [-2.03, 6.91, 9.14], [0.02, 8.49, 10.66], [-1.93, 5.74, 10.6], [-4.06, 5.61, 10.6], [-2.02, 7.0, 12.02], [-2.02, 9.83, 12.06], [-3.99, 5.66, 13.45], [-1.94, 8.55, 13.45], [-0.05, 8.44, 13.45], [-2.02, 9.83, 14.85], [-2.02, 7.0, 14.88], [0.02, 8.49, 16.28], [-1.95, 5.72, 16.28], [-4.05, 5.6, 16.28], [-2.02, 7.0, 17.68], [-2.02, 9.83, 17.71], [-3.99, 5.66, 19.11], [-1.94, 8.55, 19.11], [-0.05, 8.44, 19.11], [-2.02, 9.82, 20.47], [-2.02, 7.01, 20.59], [0.03, 8.49, 21.87], [-1.93, 5.74, 22.0], [-4.06, 5.61, 21.92], [-2.02, 6.9, 23.48], [-2.02, 9.79, 23.24], [-4.02, 5.61, 25.69], [-1.94, 8.61, 24.57], [-0.03, 8.37, 24.73], [-2.09, 9.73, 25.98], [1.98, 4.23, 6.63], [4.0, 5.64, 7.66], [2.0, 3.03, 7.88], [-4.03, 8.33, 7.8], [1.97, 4.16, 9.29], [-6.03, 6.91, 9.14], [-3.98, 8.49, 10.66], [-5.93, 5.74, 10.6], [3.94, 5.61, 10.6], [-6.03, 7.0, 12.02], [1.97, 4.17, 12.06], [-3.97, 11.33, 13.45], [-5.94, 8.55, 13.45], [-4.05, 8.44, 13.45], [1.97, 4.17, 14.85], [-6.03, 7.0, 14.88], [-3.98, 8.49, 16.28], [-5.95, 5.72, 16.28], [3.95, 5.6, 16.28], [-6.03, 7.0, 17.68], [1.97, 4.17, 17.71], [-3.97, 11.33, 19.11], [-5.94, 8.55, 19.11], [-4.05, 8.44, 19.11], [1.97, 4.16, 20.48], [-6.03, 7.01, 20.59], [-3.98, 8.48, 21.88], [-5.88, 5.73, 21.99], [3.92, 5.6, 21.96], [-6.04, 6.86, 23.47], [1.97, 4.14, 23.3], [3.95, 5.61, 24.97], [-5.91, 8.55, 24.6], [-4.03, 8.33, 24.67], [1.85, 3.91, 26.04], [-2.03, 4.23, 6.63], [-0.0, 5.64, 7.66], [-2.0, 3.03, 7.88], [-0.04, 2.67, 7.8], [-2.03, 4.16, 9.29], [1.97, 6.91, 9.14], [0.0, 2.82, 10.66], [2.07, 5.74, 10.6], [-0.06, 5.61, 10.6], [1.98, 7.0, 12.02], [-2.03, 4.17, 12.06], [0.01, 5.66, 13.45], [-1.95, 2.89, 13.45], [-0.06, 2.77, 13.45], [-2.03, 4.17, 14.85], [1.98, 7.0, 14.88], [0.0, 2.83, 16.28], [2.05, 5.72, 16.28], [-0.05, 5.6, 16.28], [1.98, 7.0, 17.68], [-2.03, 4.17, 17.71], [0.01, 5.66, 19.11], [-1.95, 2.89, 19.11], [-0.06, 2.77, 19.11], [-2.04, 4.15, 20.47], [1.97, 7.0, 20.57], [0.01, 2.81, 21.89], [2.08, 5.72, 21.96], [-0.08, 5.59, 21.94], [1.92, 6.9, 23.42], [-2.03, 4.13, 23.24], [0.05, 5.63, 24.99], [-1.99, 2.96, 24.57], [-0.1, 2.59, 24.65], [-1.91, 4.07, 25.98], [-6.22, 4.96, 47.13], [-6.64, 7.51, 46.34], [-4.74, 10.18, 46.34], [-4.48, 3.73, 46.61], [-4.71, 8.15, 46.42], [-3.59, 7.33, 44.93], [-5.24, 4.25, 44.67], [-4.47, 10.06, 43.32], [-6.47, 7.25, 43.32], [-2.43, 6.5, 43.4], [-6.56, 5.17, 43.29], [-5.47, 4.37, 41.75], [-3.44, 7.2, 41.75], [-6.45, 7.2, 40.21], [-4.44, 10.04, 40.21], [-4.36, 3.59, 40.21], [-4.55, 7.98, 40.21], [-3.46, 7.2, 38.66], [-5.45, 4.37, 38.65], [-4.44, 10.03, 37.12], [-6.45, 7.2, 37.11], [-2.35, 6.43, 37.11], [-6.56, 5.15, 37.12], [-5.47, 4.37, 35.57], [-3.44, 7.2, 35.56], [-6.45, 7.2, 34.02], [-4.44, 10.04, 34.02], [-4.36, 3.59, 34.02], [-4.55, 7.98, 34.02], [-3.46, 7.2, 32.47], [-5.45, 4.37, 32.46], [-4.52, 9.91, 30.9], [-6.6, 7.17, 30.94], [-2.19, 6.55, 31.02], [-6.62, 5.06, 30.92], [-5.12, 4.65, 29.53], [-3.65, 7.14, 29.6], [-6.39, 6.81, 27.99], [-4.7, 9.73, 27.98], [-3.66, 4.5, 28.13], [-4.48, 7.55, 27.73], [-2.23, 8.4, 27.72], [-2.22, 2.13, 47.13], [-2.64, 4.67, 46.34], [-0.74, 7.35, 46.34], [-0.48, 0.9, 46.61], [-0.72, 5.32, 46.42], [0.41, 4.5, 44.93], [-1.25, 1.42, 44.67], [-0.48, 7.23, 43.32], [-2.48, 4.41, 43.32], [1.56, 3.66, 43.4], [-2.56, 2.33, 43.29], [-1.47, 1.54, 41.75], [0.55, 4.37, 41.75], [-2.46, 4.36, 40.21], [-0.45, 7.2, 40.21], [-0.37, 0.76, 40.21], [-0.55, 5.15, 40.21], [0.54, 4.37, 38.66], [-1.45, 1.54, 38.65], [-0.45, 7.2, 37.12], [-2.46, 4.37, 37.11], [1.64, 3.59, 37.11], [-2.56, 2.32, 37.12], [-1.47, 1.54, 35.57], [0.55, 4.37, 35.56], [-2.46, 4.36, 34.02], [-0.45, 7.2, 34.02], [-0.37, 0.76, 34.02], [-0.55, 5.15, 34.02], [0.54, 4.37, 32.47], [-1.45, 1.54, 32.46], [-0.28, 7.42, 30.94], [-2.17, 4.45, 31.0], [1.48, 3.6, 30.8], [-2.3, 2.37, 30.79], [-1.21, 1.39, 29.27], [0.83, 4.88, 29.26], [-1.76, 5.41, 28.23], [0.45, 8.09, 27.97], [-0.35, 0.51, 27.59], [0.17, 6.07, 27.65], [-0.18, 3.1, 27.26]], "relaxed_positions_A": [[-2.01, 9.9, 6.63], [-4.01, 5.64, 7.66], [-1.98, 8.7, 7.88], [-0.03, 8.33, 7.8], [-2.02, 9.82, 9.29], [-2.03, 6.91, 9.14], [0.02, 8.49, 10.66], [-1.93, 5.74, 10.6], [-4.06, 5.61, 10.6], [-2.02, 7.0, 12.02], [-2.02, 9.83, 12.06], [-3.99, 5.66, 13.45], [-1.94, 8.55, 13.45], [-0.05, 8.44, 13.45], [-2.02, 9.83, 14.85], [-2.02, 7.0, 14.88], [0.02, 8.49, 16.28], [-1.95, 5.72, 16.28], [-4.05, 5.6, 16.28], [-2.02, 7.0, 17.68], [-2.02, 9.83, 17.71], [-3.99, 5.66, 19.11], [-1.94, 8.55, 19.11], [-0.05, 8.44, 19.11], [-2.02, 9.83, 20.48], [-2.02, 7.01, 20.59], [0.03, 8.48, 21.88], [-1.93, 5.73, 21.99], [-4.06, 5.6, 21.91], [-2.02, 6.89, 23.48], [-2.02, 9.78, 23.24], [-4.01, 5.61, 25.63], [-1.95, 8.61, 24.57], [-0.03, 8.37, 24.72], [-2.08, 9.75, 25.97], [1.98, 4.23, 6.63], [4.0, 5.64, 7.66], [2.0, 3.03, 7.88], [-4.03, 8.33, 7.8], [1.97, 4.16, 9.29], [-6.03, 6.91, 9.14], [-3.98, 8.49, 10.66], [-5.93, 5.74, 10.6], [3.94, 5.61, 10.6], [-6.03, 7.0, 12.02], [1.97, 4.17, 12.06], [-3.97, 11.33, 13.45], [-5.94, 8.55, 13.45], [-4.05, 8.44, 13.45], [1.97, 4.17, 14.85], [-6.03, 7.0, 14.88], [-3.98, 8.49, 16.28], [-5.95, 5.72, 16.28], [3.95, 5.6, 16.28], [-6.03, 7.0, 17.68], [1.97, 4.17, 17.71], [-3.97, 11.33, 19.11], [-5.94, 8.55, 19.11], [-4.05, 8.44, 19.11], [1.97, 4.16, 20.49], [-6.03, 7.01, 20.59], [-3.98, 8.46, 21.89], [-5.89, 5.72, 21.98], [3.92, 5.59, 21.96], [-6.03, 6.85, 23.47], [1.96, 4.14, 23.31], [3.95, 5.58, 24.95], [-5.93, 8.55, 24.61], [-4.04, 8.34, 24.68], [1.82, 3.91, 26.04], [-2.03, 4.23, 6.63], [-0.0, 5.64, 7.66], [-2.0, 3.03, 7.88], [-0.04, 2.67, 7.8], [-2.03, 4.16, 9.29], [1.97, 6.91, 9.14], [0.0, 2.82, 10.66], [2.07, 5.74, 10.6], [-0.06, 5.61, 10.6], [1.98, 7.0, 12.02], [-2.03, 4.17, 12.06], [0.01, 5.66, 13.45], [-1.95, 2.89, 13.45], [-0.06, 2.77, 13.45], [-2.03, 4.17, 14.85], [1.98, 7.0, 14.88], [0.0, 2.83, 16.28], [2.05, 5.72, 16.28], [-0.05, 5.6, 16.28], [1.98, 7.0, 17.68], [-2.03, 4.17, 17.71], [0.01, 5.66, 19.11], [-1.95, 2.89, 19.11], [-0.06, 2.77, 19.11], [-2.03, 4.16, 20.48], [1.98, 7.0, 20.57], [0.01, 2.8, 21.89], [2.07, 5.71, 21.95], [-0.07, 5.59, 21.94], [1.93, 6.89, 23.42], [-2.02, 4.13, 23.24], [0.05, 5.62, 24.95], [-1.99, 2.95, 24.57], [-0.1, 2.58, 24.65], [-1.9, 4.07, 25.97], [-6.19, 5.0, 47.08], [-6.6, 7.54, 46.29], [-4.71, 10.22, 46.29], [-4.44, 3.77, 46.55], [-4.68, 8.19, 46.36], [-3.55, 7.37, 44.87], [-5.21, 4.29, 44.61], [-4.44, 10.1, 43.26], [-6.44, 7.28, 43.26], [-2.4, 6.53, 43.34], [-6.53, 5.2, 43.23], [-5.43, 4.41, 41.7], [-3.41, 7.24, 41.69], [-6.42, 7.23, 40.15], [-4.41, 10.07, 40.15], [-4.33, 3.63, 40.15], [-4.52, 8.02, 40.15], [-3.42, 7.24, 38.6], [-5.42, 4.41, 38.6], [-4.41, 10.07, 37.06], [-6.42, 7.24, 37.06], [-2.32, 6.46, 37.06], [-6.52, 5.19, 37.06], [-5.43, 4.41, 35.51], [-3.41, 7.24, 35.5], [-6.42, 7.23, 33.97], [-4.41, 10.07, 33.96], [-4.33, 3.63, 33.96], [-4.52, 8.02, 33.97], [-3.42, 7.24, 32.41], [-5.42, 4.41, 32.41], [-4.5, 9.91, 30.88], [-6.58, 7.19, 30.89], [-2.21, 6.51, 30.95], [-6.62, 5.08, 30.88], [-5.12, 4.63, 29.51], [-3.7, 7.17, 29.57], [-6.39, 6.81, 27.94], [-4.73, 9.72, 27.98], [-3.65, 4.54, 28.09], [-4.48, 7.54, 27.64], [-2.24, 8.39, 27.68], [-2.19, 2.17, 47.08], [-2.61, 4.71, 46.29], [-0.71, 7.38, 46.29], [-0.45, 0.93, 46.55], [-0.68, 5.35, 46.36], [0.44, 4.54, 44.87], [-1.22, 1.45, 44.61], [-0.45, 7.27, 43.26], [-2.44, 4.45, 43.26], [1.6, 3.7, 43.34], [-2.53, 2.37, 43.23], [-1.44, 1.58, 41.7], [0.59, 4.41, 41.69], [-2.42, 4.4, 40.15], [-0.42, 7.24, 40.15], [-0.34, 0.8, 40.15], [-0.52, 5.19, 40.15], [0.57, 4.41, 38.6], [-1.42, 1.58, 38.6], [-0.41, 7.23, 37.06], [-2.43, 4.41, 37.06], [1.67, 3.63, 37.06], [-2.53, 2.35, 37.06], [-1.44, 1.58, 35.51], [0.59, 4.41, 35.5], [-2.42, 4.4, 33.97], [-0.42, 7.24, 33.96], [-0.34, 0.8, 33.96], [-0.52, 5.19, 33.97], [0.57, 4.41, 32.41], [-1.42, 1.58, 32.41], [-0.3, 7.35, 30.88], [-2.21, 4.41, 30.95], [1.5, 3.61, 30.75], [-2.32, 2.33, 30.72], [-1.18, 1.39, 29.22], [0.81, 4.91, 29.24], [-1.75, 5.47, 28.19], [0.43, 8.13, 27.97], [-0.33, 0.49, 27.55], [0.18, 6.1, 27.62], [-0.17, 3.15, 27.25]], "largest_force_eV_per_A": 0.022}, "notes_on_the_results": {"warnings": ["BaTiO₃'s bare levels, and so the dipole, are those of its partly filled plane, and may be far from a real surface's. So may the line-up, where the crystals hardly bond.", "Ag₂O's bare levels, and so the dipole, are those of its partly filled plane, and may be far from a real surface's. So may the line-up, where the crystals hardly bond.", "The joined cell has rearranged, moving an atom of Ag in Ag₂O by 2.4 Å, and another search could end elsewhere.", "The crystals have begun to react or mix, and the values include that. These atoms have lost at least half of their shortest bonds to their own crystal, and are bonded to the other: 1 Ag of Ag₂O (from O to O).", "Alone, the slab of Ag₂O has rearranged, moving an atom of Ag by 2.1 Å. Its bare levels are that slab's, and the work is measured against it."]}, "run_times": ["structure search with the learned potential PET-MAD and D3 (189 atoms): 549 s on 16 vCPUs (AMD EPYC).", "r²SCAN+rVV10 potentials and edges of a bulk crystal in our DFT code, 2 runs (5 to 6 atoms): 4 to 8 s each on 16 vCPUs (AMD EPYC, Intel Xeon).", "HSE06 band edges of a bulk crystal in our DFT code, 2 runs (5 to 6 atoms): 6 s each on 16 vCPUs (AMD EPYC).", "r²SCAN+rVV10 relaxation of a slab in our DFT code, 3 runs (84 to 189 atoms): 61 to 740 s each on 16 vCPUs (AMD EPYC).", "r²SCAN+rVV10 single point of a slab in our DFT code, 3 runs (84 to 189 atoms): 53 to 452 s each on 16 vCPUs (AMD EPYC, Intel Xeon)."]}